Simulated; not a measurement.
{"title": "Diffusion of Ar through Cu, as an interstitial", "series": ["Ar in elemental metals, between the sites", "Light impurities in Cu, between the sites"], "method": "Plane-wave PAW DFT in VASP 6.6.1, in a neutral periodic cell of the ideal crystal, of fixed size, with no spin–orbit coupling. The supercells have no spin, though PBEsol tested the guest's main structures for a moment. The learned potentials PET-MAD-S 1.6 and PET-OMat-S 1.0 proposed structures and shaped the optimiser's steps, and give none of the values. r²SCAN relaxed them with quicker settings: a coarse 2×2×2 k-mesh, a smearing of 0.2 eV, a cutoff of 400 eV, and softer PAW datasets, some with fewer semicore shells. Those also gave the guest's force constants, by central differences with the host held still. Its final energies are single points at 500 eV, with the recommended or harder datasets, on a 6×6×6 mesh in the coarse mesh's density (Harris's energy), extrapolated from a smearing of 0.1 eV to none. For those each structure was given any symmetry that it had within 0.1 Å, and stretched to those datasets' lattice, which was relaxed at 800 eV. r²SCAN+rVV10, PBEsol and RPBE gave single points at those structures on the coarse mesh, stretched to each one's own lattice (for r²SCAN+rVV10 only to first order, by the pressure), and take r²SCAN's correction for the mesh and its force constants. Each relaxed its own gases and elements.", "search": "Between them the potentials found 17 forms and tried 127 paths. r²SCAN's runs on those that could matter numbered 41 for single points, 1 for relaxations and 8 for searches for saddles. Each new saddle that converged was followed down to its ends. Twenty random cases were searched again, harder and from another seed but with the same potentials. They gave no path that was over 0.02 eV (1%) lower. The guest may push out a host atom that stays near, but the crystal has no other defect. In a real film, grain boundaries are often much faster than the lattice.", "definitions": "A migration barrier is the highest saddle of the lowest path found on which the guest can travel without end in those directions, over its lowest form. Directions are on the conventional cell's three axes. The diffusivity is a lone interstitial's, from harmonic transition-state theory for each hop found, summed over the crystal's network of them. It counts only the guest's own vibrations, and leaves out the host's, tunnelling, recrossing, expansion, melting and changes of phase. The theory fails where a barrier is under a few kT, and an error of 0.1 eV is 0.75 decades at 400 °C. The activation energy and D₀ are those of the tangent to ln D against 1/kT. The permeability is the interstitials' steady flux times a film's thickness, with 1 bar of each named gas on one side and no guest on the other. It assumes a dilute solution, surfaces in equilibrium with the gases, and that no compound of the guest forms, so under a reactive gas it's only a coefficient, to be scaled down to the guest's real activity. A relaxation volume is the defect's swelling of the crystal at a fixed shape: the rise in the cell's pressure times its volume, over the bulk modulus for an even scaling of the perfect crystal. A free crystal's can differ much where the crystal is anisotropic or its atoms shift under pressure, and a small one even in sign. The strain energy is roughly what the even swelling would release, and hasn't been taken off.", "known_errors": "We found no sound measurement for this sort of guest and host, so these values are unchecked. In tests, a still finer mesh moved barriers by up to 0.04 eV (3%) in eight cases, harder datasets at 600 eV by up to 0.01 eV (1%) in six, and a self-consistent density by as much in five. The fine mesh's own correction can be 0.2 eV (about 10%), so the path that the coarse one chose may not be quite the lowest. The cell's size wasn't tested. Relaxation volumes come from the coarse mesh, and were up to 12% off for five interstitials, and probably about 20% for copper's vacancy, though one doubtful test gave 50%. A hop that seemed to lie well under the highest had only one single point, which can miss its top.", "doubts": ["Some of these results are doubtful; see the notes after them."], "host": {"name": "Cu", "structure": "face-centred cubic", "space_group": "Fm-3m (225)", "r²SCAN lattice constants, Å": [3.574, 3.574, 3.574], "r²SCAN bulk modulus, under a uniform stretch with no relaxation, GPa": 162, "supercell": "108 sites, about 11 Å or more from their images"}, "traps": "In r²SCAN, a vacancy binds this guest by 4.31 eV. With vacancies in equilibrium, r²SCAN has only about 10^-23 of the guests as interstitials at 400 °C. So a measured diffusivity would be that much lower, unless the guest moves faster with vacancies, which wasn't calculated. Such traps lower the effective diffusivity, but not the steady permeation by interstitials.", "values": {"migration barrier in all three dimensions, eV": {"static": {"r²SCAN": 0.43, "r²SCAN+rVV10": 0.37, "PBEsol": 0.29, "RPBE": 0.53}, "with zero-point energies": {"r²SCAN": 0.44, "r²SCAN+rVV10": 0.38, "PBEsol": 0.3, "RPBE": 0.53}}, "agreement": "r²SCAN, r²SCAN+rVV10, PBEsol and RPBE put the lowest static barrier from 0.29 to 0.53 eV, a spread of 56% of r²SCAN's value. Only r²SCAN is at its own minimum and saddle, which may explain part of that.", "diffusivity": {"log₁₀ D, with D in m²/s": {"100 °C": {"r²SCAN": -13.8, "r²SCAN+rVV10": -13.1, "PBEsol": -12.0, "RPBE": -14.6}, "400 °C": {"r²SCAN": -11.0, "r²SCAN+rVV10": -10.7, "PBEsol": -10.2, "RPBE": -11.4}, "800 °C": {"r²SCAN": -9.6, "r²SCAN+rVV10": -9.5, "PBEsol": -9.2, "RPBE": -9.9}}, "activation energy at 400 °C, eV": {"r²SCAN": 0.49, "r²SCAN+rVV10": 0.42, "PBEsol": 0.32, "RPBE": 0.53}, "log₁₀ D₀ at 400 °C, with D₀ in m²/s": {"r²SCAN": -7.3, "r²SCAN+rVV10": -7.6, "PBEsol": -7.8, "RPBE": -7.4}}, "log₁₀ of the permeability, in atoms m⁻¹ s⁻¹": {"under Ar": {"100 °C": {"r²SCAN": -114.4, "r²SCAN+rVV10": -116.4, "PBEsol": -112.4, "RPBE": -105.7}, "400 °C": {"r²SCAN": -56.2, "r²SCAN+rVV10": -57.4, "PBEsol": -55.3, "RPBE": -51.4}, "800 °C": {"r²SCAN": -29.2, "r²SCAN+rVV10": -29.9, "PBEsol": -28.7, "RPBE": -26.1}}}}, "the lowest form, in r²SCAN": {"form": "The guest is on a site of Cu, 0.0 Å from its centre. Site with no atom of its own within 0.7 Å: Cu (2.5 Å from the guest). An atom of Cu (2.8 Å from the guest) lies off the sites, or shares one. An atom of Cu (2.8 Å from the guest) lies off the sites, or shares one.", "guest's nearest atoms' distances, Å": {"Cu": [2.67, 2.7, 2.7, 2.7, 2.7, 2.7, 2.7, 2.78, 2.78, 2.78, 2.78, 2.81, 2.81]}, "guest's Bader charge, e": -0.13, "guest's Bader volume, Å³": 14.8, "quanta of the guest's vibrations, meV": [20, 20, 23], "relaxation volume, Å³": 37.2, "strain energy of the fixed cell, eV": 0.56, "atoms around the guest (x y z from it, Å)": "Cu -1.89 1.89 0.00; Cu -1.91 -1.91 0.00; Cu 1.91 1.91 0.00; Cu -1.91 0.01 -1.91; Cu -1.91 0.01 1.91; Cu -0.01 1.91 -1.91; Cu -0.01 1.91 1.91; Cu -0.24 -1.90 -2.01; Cu -0.24 -1.90 2.01; Cu 1.90 0.24 -2.01; Cu 1.90 0.24 2.01; Cu 1.84 -1.84 -1.07; Cu 1.84 -1.84 1.07"}, "the highest saddle for travel in all three dimensions, in r²SCAN": {"on a hop in which": "the guest moves 1.08 Å", "form": "The guest lies 1.47 Å from the nearest site, which is one of Cu.", "guest's nearest atoms' distances, Å": {"Cu": [2.15, 2.15, 2.15, 2.31, 2.77, 2.77, 2.77]}, "guest's Bader charge, e": -0.18, "guest's Bader volume, Å³": 13.2, "quanta of the guest's vibrations across the path, meV": [37, 37], "relaxation volume, Å³": 33.5, "strain energy of the fixed cell, eV": 0.46, "atoms around the guest (x y z from it, Å)": "Cu 0.96 -1.66 0.96; Cu -1.66 0.96 0.96; Cu 0.96 0.96 -1.66; Cu -1.33 -1.33 -1.33; Cu 0.71 0.71 2.59; Cu 2.59 0.71 0.71; Cu 0.71 2.59 0.71; Cu -1.13 -1.13 2.54; Cu 2.54 -1.13 -1.13; Cu -1.13 2.54 -1.13; Cu 0.70 -1.15 -2.94; Cu -2.94 -1.15 0.70; Cu -1.15 0.70 -2.94; Cu -2.94 0.70 -1.15; Cu -1.15 -2.94 0.70; Cu 0.70 -2.94 -1.15"}, "path": {"about": "These hops can be repeated without end, with any steps between forms that differ by under 0.35 Å, which are taken to have no barrier and aren't listed. Energies here are r²SCAN's with the quicker settings, which can be 0.1 eV or more off, over form A, which is the lowest. A form with no energy wasn't fully relaxed in DFT, and its shape may be a learned potential's. A is in none of these hops, so the barrier includes their forms' height over it, and reaching them from A may cost more.", "forms": {"A": {"energy, eV": 0.0, "form": "The guest is on a site of Cu, 0.0 Å from its centre. Site with no atom of its own within 0.7 Å: Cu (2.5 Å from the guest). An atom of Cu (2.8 Å from the guest) lies off the sites, or shares one. An atom of Cu (2.8 Å from the guest) lies off the sites, or shares one.", "guest's nearest atoms' distances, Å": {"Cu": [2.67, 2.7, 2.7, 2.7, 2.7, 2.7, 2.7, 2.78, 2.78, 2.78, 2.78, 2.81, 2.81]}}, "B": {"energy, eV": null, "form": "The guest lies 1.55 Å from the nearest site, which is one of Cu.", "guest's nearest atoms' distances, Å": {"Cu": [2.21, 2.21, 2.22, 2.39, 2.41, 2.41, 2.78]}}, "C": {"energy, eV": null, "form": "The guest lies 1.54 Å from the nearest site, which is one of Cu.", "guest's nearest atoms' distances, Å": {"Cu": [2.15, 2.15, 2.15, 2.15]}}}, "hops": [{"from": "B", "to": "C", "in which": "the guest moves 1.08 Å", "top, eV": 0.46}, {"from": "C", "to": "B", "in which": "the guest moves 1.08 Å", "top, eV": 0.46}]}, "notes_on_the_results": {"doubts": ["The fixed cell holds 0.56 eV of strain with the lowest interstitial, and in a larger one its energy would probably be lower by half of that or more.", "The fixed cell holds 0.46 eV of strain with the highest saddle, and in a larger one its energy would probably be lower by half of that or more."]}, "run_times": ["a perfect crystal, relaxed in r²SCAN in VASP, 3 runs (1 atoms): 43 to 139 s each on 32 vCPUs (AMD EPYC).", "a perfect crystal, relaxed in PBEsol in VASP, 2 runs (1 atoms): 47 to 59 s each on 32 vCPUs (AMD EPYC).", "a perfect crystal, relaxed in RPBE in VASP, 2 runs (1 atoms): 54 to 70 s each on 32 vCPUs (AMD EPYC, Intel Xeon).", "a perfect crystal, relaxed in r²SCAN+rVV10 in VASP, 2 runs (1 atoms): 77 to 83 s each on 32 vCPUs (Intel Xeon).", "a reference gas, relaxed in r²SCAN in VASP, with its vibrations (1 atoms): 55 s on 16 vCPUs (AMD EPYC).", "a reference gas, relaxed in PBEsol in VASP, with its vibrations (1 atoms): 25 s on 16 vCPUs (Intel Xeon).", "a reference gas, relaxed in RPBE in VASP, with its vibrations (1 atoms): 31 s on 16 vCPUs (AMD EPYC).", "a reference gas, relaxed in r²SCAN+rVV10 in VASP, with its vibrations (1 atoms): 80 s on 16 vCPUs (Intel Xeon).", "single points in r²SCAN and r²SCAN+rVV10 in VASP, with Bader charges by critic2, and r²SCAN's levels on the fine mesh, 6 runs (108 to 109 atoms): 1,511 to 5,684 s each on 32 vCPUs (AMD EPYC, Intel Xeon).", "a PBEsol single point in VASP, on the coarse mesh, 6 runs (108 to 109 atoms): 528 to 854 s each on 16 vCPUs (AMD EPYC, Intel Xeon).", "a RPBE single point in VASP, on the coarse mesh, 6 runs (108 to 109 atoms): 669 to 1,044 s each on 16 vCPUs (AMD EPYC, Intel Xeon).", "a search for forms and paths with the learned potential PET-MAD-S 1.6, which only proposes structures (109 atoms): 1,009 s on 8 vCPUs (AMD EPYC).", "a search for forms and paths with the learned potential PET-OMat-S 1.0, which only proposes structures (109 atoms): 413 s on 8 vCPUs (AMD EPYC).", "the choice of the next runs, with any further paths from the learned potential PET-MAD-S 1.6, 7 runs: 3 to 94 s each on 4 vCPUs (AMD EPYC, Intel Xeon).", "a r²SCAN single point in VASP, to screen a proposed structure, 41 runs (109 atoms): 452 to 2,259 s each on 16 vCPUs (AMD EPYC, Intel Xeon).", "a r²SCAN relaxation in VASP, with the guest's force constants (109 atoms): 2,434 s on 32 vCPUs (AMD EPYC).", "a r²SCAN search for a saddle in VASP, with the guest's force constants and a descent to its ends, 7 runs (109 atoms): 1,229 to 5,518 s each on 32 vCPUs (AMD EPYC, Intel Xeon).", "a r²SCAN search for a saddle in VASP, from an elastic band, with the guest's force constants and a descent to its ends (109 atoms): 2,883 s on 32 vCPUs (AMD EPYC).", "PBEsol single points in VASP, with and without spin, 2 runs (109 atoms): 1,534 to 1,654 s each on 16 vCPUs (AMD EPYC)."]}